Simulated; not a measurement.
{"material": "Pbca ZnSb(010) on P6₃/m Ba₄Ta₂O₉(10-10)", "family": "junctions of semiconductors and insulators", "design": {"substrate": "Ba4Ta2O9", "film": "ZnSb", "fit": 1}, "method": "One abrupt interface between two stoichiometric slabs in vacuum, at 0 K, with the film strained to the substrate. Indices are on the axes of each space group's standard setting. Each crystal was relaxed beforehand in r²SCAN+rVV10 in VASP. The learned potential PET-MAD ranked its faces and endings, and with D3 chose the arrangement, and but for magnetic metals and some other magnets set the film's thinning and inner displacements and each slab's far face, which DFT holds as they are. r²SCAN+rVV10 in our DFT code (PAW, 480 eV, dipole correction) relaxed up to 6 Å on each side of the interface, and the same atoms of each slab alone, for up to three pairs of endings. The values are those of the pair with the highest work of separation less the cost of its two cuts, which is the potential's less what the bare slabs gain in DFT. Band edges are those of the unstrained bulk crystals in HSE06, plus any spin–orbit shift, lined up by the atoms' potentials in each slab's middle, and followed to the interface along any field there. The spin–orbit shifts of Ba₄Ta₂O₉ and ZnSb are from r²SCAN in VASP. For Ba₄Ta₂O₉, VASP's first run ended with a residual of over 0.02 in its density, so the shifts are a second's, which left the kinetic energy's density unmixed.", "check_against_measurements": {"summary": "The valence offsets were compared with published measurements on 103 pairs, whatever face was measured, and the conduction offsets on 40, many of them derived from measured gaps. They were 0.91 and 0.93 eV off (root mean square). Half of the valence offsets were within 0.38 eV, but 19 missed by over 1 eV, and the worst by 3.9 eV. Sorted afterwards, those with a face that is said to be made neutral by a partly filled plane, or with a warning of a field, did no better than predicting no change, and those with a gap of over 6 eV were about 1.2 eV off. The work and the dipole are unchecked. About a fifth of the library was added after this comparison: most of its magnets, ordered alloys and semimetals, every crystal of over 24 atoms, and those with Pr, Nd or a noble gas.", "properties": {"valence offset": {"bar": "missed, with a mean error in a change of 0.92 eV, against a bar of 0.35 and 1.76 for predicting no change", "least_change_taken_as_resolved": "0.95 eV"}, "conduction offset": {"bar": "missed, with a mean error in a change of 0.70 eV, against a bar of 0.35 and 1.42 for predicting no change", "least_change_taken_as_resolved": "0.95 eV"}}}, "warnings": ["Only those faces of Ba₄Ta₂O₉ that have small cells were tried, so it may have one of lower energy.", "Nothing tests how far the two crystals would react in time, or whether this interface could be grown. Other faces, endings or oxygen contents can give very different values."], "caution": "Some of these results are doubtful; see the notes after them.", "substrate": {"formula": "Ba4Ta2O9", "space_group": "P6_3/m", "lattice_lengths_A": [6.069, 6.069, 16.417], "face": "(10-10)", "cells_in_the_ending": 1, "outer_planes_before_relaxing": "Ba₂O₂, O at 0.7 Å, O at 1.2 Å, Ta₂ at 1.8 Å (the cut goes through a plane of O₃, and leaves it partly filled, with O)", "on_the_relaxed_bare_face": "each element's outermost atom lies at a depth of 0.0 Å for O, 0.0 Å for Ba and 1.6 Å for Ta", "hse06_gap_eV": 5.6, "r2scan_rvv10_gap_without_spin_orbit_coupling_eV": 4.56, "spin_orbit_coupling_included": true, "bare_ionisation_energy_eV": 4.7, "bare_electron_affinity_eV": -0.9}, "film": {"formula": "ZnSb", "space_group": "Pbca", "lattice_lengths_A": [6.194, 7.691, 8.097], "face": "(010)", "cells_in_the_ending": 1, "outer_planes_before_relaxing": "Zn₂Sb₂, Zn₂Sb₂ at 1.5 Å", "on_the_relaxed_bare_face": "each element's outermost atom lies at a depth of 0.0 Å for Sb and 0.9 Å for Zn", "note": "The lattice lengths are the unstrained crystal's, and the bare levels the strained film's.", "hse06_gap_eV": 0.57, "r2scan_rvv10_gap_without_spin_orbit_coupling_eV": 0.43, "spin_orbit_coupling_included": true, "bare_ionisation_energy_eV": 4.53, "bare_electron_affinity_eV": 3.96}, "fit": "2 cells of ZnSb(010) on 1 of Ba₄Ta₂O₉(10-10), with [100] along [1-210], in 99.6 Å² and 216 atoms; the film is strained by +1.4% and −2.0% in the plane and +0.3% along its normal", "values": {"valence_offset_eV": 1.83, "conduction_offset_eV": -3.19, "work_of_separation_J_per_m2": 0.41, "shortest_distance_across_A": 1.88, "interface_dipole_eV": 1.66, "alignment": "straddling (type I), with the lower conduction edge in ZnSb and the higher valence edge in ZnSb"}, "standard_errors": {}, "definitions": {"valence_offset_eV": "The film's valence edge less the substrate's.", "conduction_offset_eV": "The film's conduction edge less the substrate's.", "work_of_separation_J_per_m2": "The energy to part the interface into two relaxed slabs, with the film still strained.", "shortest_distance_across_A": "The shortest distance between an atom of the substrate and one of the film.", "interface_dipole_eV": "How far joining raises the film's levels against the substrate's, from where a common vacuum level puts them."}, "search": ["the learned potential PET-MAD, with D3's dispersion, relaxed 32 placings, and has a work of separation of 0.42 J/m² for this one", "Ba₄Ta₂O₉ ends, before relaxing and in one cell of its face, in Ba₂O₂, O at 0.7 Å, O at 1.2 Å, Ta₂ at 1.8 Å (the cut goes through a plane of O₃, and leaves it partly filled, with O)", "ZnSb ends, before relaxing and in one cell of its face, in Zn₂Sb₂, Zn₂Sb₂ at 1.5 Å"], "other_endings": [], "bonding": "shortest distance across 1.88 Å (Zn–O, the film's atom first); contacts within 1.17 times their covalent radii and 0.7 Å of both atoms' shortest: Zn–O 1.0 per nm² at 1.88 Å, Sb–Ba 4.0 per nm² at 3.48–4.00 Å, Zn–Ba 1.0 per nm² at 3.72 Å", "structure": {"cell_A": [[6.069, 0.0, 0.0], [0.0, 16.417, 0.0], [0.0, 0.0, 60.48]], "symbols": "Ba Ba O O O O Ta Ta O O O O O Ba Ba Ba Ba O O O O O Ba Ba Ta Ta O O O O O O O O Ba Ba Ta Ta O O O O O Ba Ba Ba Ba O O O O O Ba Ba Ta Ta O O O O O O O O Ba Ba Ta Ta O O O O O Ba Ba Ba Ba O O O O O Ba Ba Ta Ta O O O O O O O O Ba Ba Ta Ta O O O O O Ba Ba Ba Ba O O O O O Ta Ta O O O O Ba Ba Zn Zn Sb Sb Sb Sb Zn Zn Zn Zn Sb Sb Sb Sb Zn Zn Zn Zn Sb Sb Sb Sb Zn Zn Zn Zn Sb Sb Sb Sb Zn Zn Zn Zn Sb Sb Sb Sb Zn Zn Zn Zn Sb Sb Sb Sb Zn Zn Zn Zn Sb Sb Sb Sb Zn Zn Zn Zn Sb Sb Sb Sb Zn Zn Zn Zn Sb Sb Sb Sb Zn Zn Zn Zn Sb Sb Sb Sb Zn Zn Zn Zn Sb Sb Sb Sb Zn Zn Zn Zn Sb Sb Sb Sb Zn Zn", "substrate_atoms": 120, "positions_from_the_learned_potential_A": [[3.09, 14.19, 7.27], [3.08, 10.43, 7.27], [5.56, 9.93, 7.27], [5.57, 14.69, 7.27], [1.23, 12.31, 7.9], [4.56, 12.31, 8.34], [0.01, 10.81, 8.82], [0.02, 13.81, 8.82], [1.65, 14.68, 9.28], [1.64, 9.92, 9.27], [4.83, 10.02, 10.03], [4.84, 14.6, 10.03], [0.3, 12.31, 10.39], [3.04, 12.32, 10.66], [3.11, 4.1, 11.02], [3.06, 16.41, 10.67], [3.05, 8.21, 10.68], [5.85, 4.1, 11.01], [1.49, 6.36, 11.38], [1.49, 1.84, 11.38], [4.53, 1.69, 11.87], [4.53, 6.51, 11.88], [6.06, 14.26, 12.35], [6.06, 10.38, 12.35], [0.06, 5.6, 12.34], [0.06, 2.6, 12.34], [2.64, 9.97, 12.48], [2.64, 14.66, 12.48], [1.48, 4.1, 13.03], [4.2, 12.31, 13.13], [4.83, 4.1, 13.38], [1.58, 12.31, 13.63], [0.42, 6.43, 14.03], [0.42, 1.77, 14.03], [3.03, 2.17, 14.14], [3.03, 6.04, 14.14], [3.03, 10.83, 14.14], [3.03, 13.8, 14.14], [4.66, 14.64, 14.6], [4.66, 9.98, 14.6], [1.82, 9.98, 15.32], [1.82, 14.64, 15.32], [3.32, 12.31, 15.65], [0.0, 12.31, 15.89], [0.0, 4.1, 15.89], [0.0, 0.0, 15.89], [0.0, 8.21, 15.89], [2.74, 4.1, 16.12], [4.25, 6.43, 16.46], [4.25, 1.77, 16.46], [1.4, 1.77, 17.18], [1.4, 6.43, 17.18], [3.03, 14.25, 17.64], [3.03, 10.38, 17.64], [3.03, 5.59, 17.64], [3.03, 2.62, 17.64], [5.65, 9.98, 17.75], [5.65, 14.64, 17.75], [4.49, 4.1, 18.15], [1.17, 12.31, 18.38], [1.87, 4.1, 18.65], [4.61, 12.31, 18.88], [3.45, 6.43, 19.28], [3.45, 1.77, 19.28], [0.0, 2.17, 19.39], [0.0, 6.04, 19.39], [0.0, 10.83, 19.39], [0.0, 13.8, 19.39], [1.63, 14.64, 19.85], [1.63, 9.98, 19.85], [4.85, 9.98, 20.57], [4.85, 14.64, 20.57], [0.29, 12.31, 20.91], [3.03, 12.31, 21.14], [3.03, 4.1, 21.14], [3.03, 0.0, 21.14], [3.03, 8.21, 21.14], [5.78, 4.1, 21.38], [1.21, 6.43, 21.72], [1.21, 1.77, 21.72], [4.44, 1.77, 22.44], [4.44, 6.43, 22.44], [6.07, 14.25, 22.9], [6.07, 10.38, 22.9], [6.07, 5.59, 22.9], [6.07, 2.62, 22.9], [2.62, 9.98, 23.01], [2.62, 14.64, 23.01], [1.45, 4.11, 23.43], [4.26, 12.28, 23.66], [4.91, 4.11, 23.9], [1.54, 12.3, 24.01], [0.38, 6.46, 24.57], [0.41, 1.7, 24.5], [3.01, 2.17, 24.62], [3.09, 6.1, 24.73], [2.98, 10.78, 24.7], [2.97, 13.8, 24.69], [4.57, 14.69, 25.15], [4.56, 9.84, 25.18], [1.53, 10.04, 25.65], [1.54, 14.55, 25.65], [3.25, 12.29, 26.03], [6.01, 12.31, 26.02], [0.04, 4.1, 26.36], [6.04, 16.41, 26.33], [0.03, 8.18, 26.47], [2.79, 4.3, 26.63], [4.27, 6.51, 27.27], [4.4, 2.0, 26.76], [1.54, 1.78, 27.39], [1.39, 6.44, 27.93], [3.01, 5.53, 28.27], [3.14, 2.55, 28.08], [4.53, 4.03, 28.67], [1.87, 3.93, 29.08], [3.4, 6.23, 30.07], [3.65, 1.37, 29.37], [0.09, 2.03, 29.56], [6.04, 5.8, 29.95], [5.79, 0.37, 52.28], [2.76, 2.56, 52.27], [4.15, 6.74, 53.21], [1.12, 4.39, 53.21], [2.37, 0.09, 51.62], [5.41, 2.84, 51.63], [0.36, 6.25, 51.47], [3.4, 4.89, 51.47], [3.52, 0.45, 49.24], [0.49, 2.48, 49.24], [5.45, 6.71, 49.05], [2.43, 4.42, 49.05], [1.13, 0.3, 47.79], [4.18, 2.62, 47.78], [3.07, 6.58, 47.63], [0.04, 4.56, 47.64], [0.04, 0.45, 45.38], [3.07, 2.47, 45.37], [4.17, 6.72, 45.22], [1.14, 4.41, 45.22], [2.45, 0.3, 43.93], [5.48, 2.62, 43.93], [0.51, 6.57, 43.78], [3.55, 4.56, 43.77], [3.55, 0.46, 41.52], [0.51, 2.47, 41.52], [5.48, 6.72, 41.37], [2.45, 4.41, 41.36], [1.13, 0.3, 40.07], [4.18, 2.62, 40.07], [3.07, 6.58, 39.92], [0.04, 4.56, 39.92], [0.04, 0.45, 37.66], [3.07, 2.47, 37.66], [4.17, 6.72, 37.51], [1.14, 4.41, 37.51], [2.42, 0.31, 36.27], [5.45, 2.64, 36.25], [0.48, 6.59, 36.02], [3.5, 4.61, 35.99], [3.49, 0.74, 33.92], [0.36, 2.08, 33.85], [5.39, 6.96, 33.59], [2.37, 4.5, 33.58], [1.23, 0.19, 32.25], [4.05, 2.69, 32.25], [3.01, 6.49, 31.91], [5.76, 4.4, 33.37], [5.79, 8.58, 52.28], [2.76, 10.77, 52.27], [4.15, 14.95, 53.21], [1.12, 12.6, 53.21], [2.37, 8.3, 51.62], [5.41, 11.05, 51.63], [0.36, 14.46, 51.47], [3.4, 13.1, 51.47], [3.52, 8.66, 49.24], [0.49, 10.69, 49.24], [5.45, 14.92, 49.05], [2.43, 12.63, 49.05], [1.13, 8.51, 47.79], [4.18, 10.83, 47.78], [3.07, 14.79, 47.63], [0.04, 12.77, 47.64], [0.04, 8.66, 45.38], [3.07, 10.68, 45.37], [4.17, 14.93, 45.22], [1.14, 12.62, 45.22], [2.45, 8.51, 43.93], [5.48, 10.83, 43.93], [0.51, 14.78, 43.78], [3.55, 12.77, 43.77], [3.55, 8.67, 41.52], [0.51, 10.68, 41.52], [5.48, 14.93, 41.37], [2.45, 12.62, 41.36], [1.13, 8.51, 40.07], [4.18, 10.83, 40.07], [3.07, 14.79, 39.92], [0.04, 12.77, 39.92], [0.04, 8.66, 37.66], [3.07, 10.68, 37.66], [4.17, 14.93, 37.51], [1.14, 12.62, 37.51], [2.43, 8.52, 36.21], [5.45, 10.81, 36.26], [0.5, 14.78, 36.09], [3.51, 12.75, 36.04], [3.32, 8.72, 33.7], [0.21, 10.3, 33.8], [5.44, 15.08, 33.72], [2.34, 12.3, 33.67], [1.16, 8.51, 32.07], [4.12, 10.8, 32.06], [2.85, 14.77, 33.13], [5.79, 12.64, 32.93]], "relaxed_positions_A": [[3.09, 14.19, 7.27], [3.08, 10.43, 7.27], [5.56, 9.93, 7.27], [5.57, 14.69, 7.27], [1.23, 12.31, 7.9], [4.56, 12.31, 8.34], [0.01, 10.81, 8.82], [0.02, 13.81, 8.82], [1.65, 14.68, 9.28], [1.64, 9.92, 9.27], [4.83, 10.02, 10.03], [4.84, 14.6, 10.03], [0.3, 12.31, 10.39], [3.04, 12.32, 10.66], [3.11, 4.1, 11.02], [3.06, 16.41, 10.67], [3.05, 8.21, 10.68], [5.85, 4.1, 11.01], [1.49, 6.36, 11.38], [1.49, 1.84, 11.38], [4.53, 1.69, 11.87], [4.53, 6.51, 11.88], [6.06, 14.26, 12.35], [6.06, 10.38, 12.35], [0.06, 5.6, 12.34], [0.06, 2.6, 12.34], [2.64, 9.97, 12.48], [2.64, 14.66, 12.48], [1.48, 4.1, 13.03], [4.2, 12.31, 13.13], [4.83, 4.1, 13.38], [1.58, 12.31, 13.63], [0.42, 6.43, 14.03], [0.42, 1.77, 14.03], [3.03, 2.17, 14.14], [3.03, 6.04, 14.14], [3.03, 10.83, 14.14], [3.03, 13.8, 14.14], [4.66, 14.64, 14.6], [4.66, 9.98, 14.6], [1.82, 9.98, 15.32], [1.82, 14.64, 15.32], [3.32, 12.31, 15.65], [0.0, 12.31, 15.89], [0.0, 4.1, 15.89], [0.0, 0.0, 15.89], [0.0, 8.21, 15.89], [2.74, 4.1, 16.12], [4.25, 6.43, 16.46], [4.25, 1.77, 16.46], [1.4, 1.77, 17.18], [1.4, 6.43, 17.18], [3.03, 14.25, 17.64], [3.03, 10.38, 17.64], [3.03, 5.59, 17.64], [3.03, 2.62, 17.64], [5.65, 9.98, 17.75], [5.65, 14.64, 17.75], [4.49, 4.1, 18.15], [1.17, 12.31, 18.38], [1.87, 4.1, 18.65], [4.61, 12.31, 18.88], [3.45, 6.43, 19.28], [3.45, 1.77, 19.28], [0.0, 2.17, 19.39], [0.0, 6.04, 19.39], [0.0, 10.83, 19.39], [0.0, 13.8, 19.39], [1.63, 14.64, 19.85], [1.63, 9.98, 19.85], [4.85, 9.98, 20.57], [4.85, 14.64, 20.57], [0.29, 12.31, 20.91], [3.03, 12.31, 21.14], [3.03, 4.1, 21.14], [3.03, 0.0, 21.14], [3.03, 8.21, 21.14], [5.78, 4.1, 21.38], [1.21, 6.43, 21.72], [1.21, 1.77, 21.72], [4.44, 1.77, 22.44], [4.44, 6.43, 22.44], [6.07, 14.25, 22.9], [6.07, 10.38, 22.9], [6.07, 5.59, 22.9], [6.07, 2.62, 22.9], [2.62, 9.98, 23.01], [2.62, 14.64, 23.01], [1.45, 4.12, 23.45], [4.26, 12.29, 23.65], [4.9, 4.11, 23.91], [1.56, 12.31, 24.01], [0.38, 6.45, 24.57], [0.4, 1.72, 24.51], [3.02, 2.17, 24.63], [3.07, 6.11, 24.69], [2.99, 10.79, 24.69], [2.97, 13.8, 24.68], [4.59, 14.69, 25.14], [4.56, 9.84, 25.16], [1.55, 10.06, 25.67], [1.56, 14.55, 25.68], [3.29, 12.29, 26.02], [5.99, 12.31, 26.04], [0.04, 4.11, 26.32], [6.04, 16.39, 26.32], [0.02, 8.23, 26.45], [2.82, 4.31, 26.63], [4.4, 6.46, 27.38], [4.42, 1.98, 26.83], [1.53, 1.8, 27.36], [1.46, 6.49, 27.85], [3.02, 5.52, 28.26], [3.12, 2.55, 28.1], [4.52, 4.0, 28.72], [1.83, 3.95, 29.06], [3.36, 6.21, 30.09], [3.54, 1.38, 29.44], [0.05, 2.02, 29.48], [6.01, 5.85, 29.81], [5.76, 0.37, 52.29], [2.72, 2.55, 52.28], [4.12, 6.74, 53.22], [1.09, 4.39, 53.22], [2.34, 0.08, 51.63], [5.38, 2.84, 51.63], [0.33, 6.24, 51.48], [3.36, 4.88, 51.48], [3.48, 0.44, 49.25], [0.45, 2.47, 49.25], [5.42, 6.7, 49.06], [2.39, 4.42, 49.06], [1.1, 0.29, 47.8], [4.14, 2.61, 47.79], [3.04, 6.57, 47.64], [0.01, 4.55, 47.64], [0.0, 0.45, 45.38], [3.04, 2.46, 45.38], [4.14, 6.71, 45.23], [1.1, 4.4, 45.23], [2.42, 0.29, 43.94], [5.45, 2.62, 43.94], [0.48, 6.57, 43.78], [3.51, 4.55, 43.78], [3.51, 0.45, 41.53], [0.48, 2.46, 41.53], [5.44, 6.72, 41.37], [2.42, 4.4, 41.37], [1.1, 0.29, 40.08], [4.14, 2.61, 40.08], [3.04, 6.57, 39.92], [0.01, 4.55, 39.93], [0.0, 0.45, 37.67], [3.04, 2.46, 37.67], [4.14, 6.71, 37.51], [1.1, 4.4, 37.52], [2.41, 0.31, 36.26], [5.45, 2.61, 36.23], [0.46, 6.6, 36.05], [3.48, 4.58, 36.03], [3.45, 0.73, 33.87], [0.43, 2.12, 33.82], [5.38, 6.93, 33.61], [2.38, 4.49, 33.61], [1.18, 0.16, 32.2], [4.03, 2.69, 32.23], [2.99, 6.48, 31.91], [5.78, 4.41, 33.24], [5.76, 8.57, 52.29], [2.72, 10.76, 52.28], [4.12, 14.95, 53.22], [1.09, 12.6, 53.22], [2.34, 8.29, 51.63], [5.38, 11.05, 51.63], [0.33, 14.45, 51.48], [3.36, 13.09, 51.48], [3.48, 8.65, 49.25], [0.45, 10.68, 49.25], [5.42, 14.91, 49.06], [2.39, 12.62, 49.06], [1.1, 8.5, 47.8], [4.14, 10.82, 47.79], [3.04, 14.78, 47.64], [0.01, 12.76, 47.64], [0.0, 8.65, 45.38], [3.04, 10.67, 45.38], [4.14, 14.92, 45.23], [1.1, 12.61, 45.23], [2.42, 8.5, 43.94], [5.45, 10.82, 43.94], [0.48, 14.78, 43.78], [3.51, 12.76, 43.78], [3.51, 8.66, 41.53], [0.48, 10.67, 41.53], [5.44, 14.93, 41.37], [2.42, 12.61, 41.37], [1.1, 8.5, 40.08], [4.14, 10.82, 40.08], [3.04, 14.78, 39.92], [0.01, 12.76, 39.93], [0.0, 8.65, 37.67], [3.04, 10.67, 37.67], [4.14, 14.92, 37.51], [1.1, 12.61, 37.52], [2.42, 8.51, 36.18], [5.44, 10.81, 36.25], [0.48, 14.79, 36.12], [3.49, 12.73, 36.06], [3.31, 8.71, 33.64], [0.16, 10.28, 33.77], [5.43, 15.07, 33.74], [2.35, 12.33, 33.67], [1.11, 8.49, 32.07], [4.12, 10.83, 32.05], [2.85, 14.77, 33.05], [5.82, 12.64, 32.92]], "largest_force_eV_per_A": 0.004}, "notes_on_the_results": {"warnings": ["Ba₄Ta₂O₉'s bare levels, and so the dipole, are those of its partly filled plane, and may be far from a real surface's. So may the line-up, where the crystals hardly bond.", "The comparison with measurements had no search of the whole zone, and took every spin–orbit shift from r²SCAN, so it doesn't test how the edges of ZnSb are found here."]}, "run_times": ["structure search with the learned potential PET-MAD and D3 (216 atoms): 395 s on 16 vCPUs (AMD EPYC).", "r²SCAN+rVV10 potentials and edges of a bulk crystal in our DFT code, 2 runs (16 to 30 atoms): 7 to 9 s each on 16 vCPUs (AMD EPYC).", "HSE06 band edges of a bulk crystal in our DFT code (30 atoms): 21 s on 60 vCPUs (AMD EPYC).", "HSE06 band edges of a bulk crystal in our DFT code (16 atoms): 23 s on 16 vCPUs (AMD EPYC).", "r²SCAN+rVV10 relaxation of a slab in our DFT code, 4 runs (96 to 216 atoms): 231 to 4,747 s each on 16 vCPUs (AMD EPYC, Intel Xeon).", "r²SCAN+rVV10 single point of a slab in our DFT code, 3 runs (96 to 216 atoms): 110 to 829 s each on 16 vCPUs (Intel Xeon).", "HSE06 band edges of Ba₄Ta₂O₉, at listed points and over the zone, in our DFT code (30 atoms): 40 s on 16 vCPUs (AMD EPYC).", "HSE06 band edges of ZnSb, at listed points and over the zone, in our DFT code (16 atoms): 21 s on 16 vCPUs (AMD EPYC)."]}